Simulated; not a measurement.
{"formula": "Fr2NaPuAt6", "space_group": "Fm-3m", "property": "orbital make-up of the electronic states", "method": {"name": "r²SCAN+rVV10, with Löwdin's projections of the states", "program": "our DFT code", "known_error": "In our tests on 61 crystals, our DFT code and VASP agreed within 0.05 eV on a centre and 1 point on a share nine times in ten, but another choice of orbitals often changes a share by 10 to 60% of itself, and typically moves a centre by 0.1 eV, or by 0.3 for an early metal's d and 0.7 for a metal's p."}, "notes": ["Our DFT code projects the states on free atoms' orbitals, made orthogonal by Löwdin's method, and our own script averages over energy, so counts and shares are approximate.", "A shell's centre is the mean energy of the middle 80% of its filled states, over all its element's atoms, and its marks are the means around their 10% and 90% points. Its count includes its share of the bonds, so a formally empty shell has one too.", "Energies are from the valence-band top, and states are counted down to −12 eV, or −17 for Pu 6d and At 6p. A shell may have gaps between its marks, so its centre is a mean and needn't be a level. Weight in a distant band can pull a mark far out, and the centre too.", "In reality the 5f states of Pu are much changed by spin–orbit coupling and by correlation, which are left out, so their figures are only a rough guide.", "The shares of the highest filled and the lowest empty state are means over any states that are degenerate with them. Those within 0.3 eV can differ, since a flatter band nearby can outweigh that state.", "The rest of the states lies in shells that aren't named, such as most elements' outer s, or in no orbital, as between the atoms. Most metals' empty p shells aren't projected on, so their neighbours' counts and shares take in part of that weight.", "The d shell of Pu is wide enough to take in part of the neighbours' states, so its weight in the filled states can be too high.", "These states are calculated without spin–orbit coupling, which would split At 6p.", "The remaining notes are on the crystal's structure and ground state.", "One compound that might be among its lowest competing phases, Na₂PuAt₆ (structure by analogy, space group P1, with 36 atoms in its primitive cell), went uncalculated, so the energy above the hull may be too low.", "Nearly all the compounds of At and Fr from which the hull is built are copies of like elements' compounds, so a missing competing phase is likelier than usual.", "Spin–orbit coupling, left out unless a result names it, is strong in At. In our r²SCAN tests it raised four astatides' formation energies by 0.2 eV per At atom, lowered KAtF₄'s by as much, and narrowed the astatides' gaps by up to 0.9 eV.", "A partly filled 5f shell has several states in r²SCAN, and a calculation can end in one that is up to 0.1 eV per atom above the lowest, with another gap and another ranking of the magnetic orders.", "With moments on an open 5f shell, the gap in r²SCAN+rVV10 was typically one to two thirds of HSE06's in our tests, both without spin–orbit coupling, which may narrow them.", "r²SCAN+rVV10 can choose the wrong magnetic order, or give one to a crystal that really has none."], "caution": "The crystal's structure or ground state is in some doubt; see the notes after the results.", "structure": {"cell": {"a": 12.578}, "sites": [["Fr", "8c", 0.25, 0.25, 0.25], ["Na", "4a", 0, 0, 0], ["Pu", "4b", 0.5, 0.5, 0.5], ["At", "24e", 0.2495, 0, 0]], "relaxed_in": "r²SCAN+rVV10", "starting_structure": "a guess, made by putting other elements into another crystal's structure, with its cell estimated from like compounds, by learned potentials and a fit to DFT's volumes"}, "values": {"filled_shells": {"Pu 6d": {"electrons_per_atom": 2.1, "centre_eV": -3.62, "lower_mark_eV": -14.3, "upper_mark_eV": -1.7}, "Pu 5f": {"electrons_per_atom": 5.3, "centre_eV": -1.03, "lower_mark_eV": -1.9, "upper_mark_eV": -0.1}, "At 6p": {"electrons_per_atom": 5.4, "centre_eV": -1.83, "lower_mark_eV": -2.9, "upper_mark_eV": -0.9}}, "shares_within_0.3_eV_of_the_valence_band_top_percent": {"Pu 5f": 70, "At 6p": 28, "the rest": 2}, "shares_within_0.3_eV_of_the_conduction_band_bottom_percent": {"Pu 5f": 93, "At 6p": 6, "the rest": 1}, "shares_of_the_highest_filled_state_percent": {"Pu 5f": 57, "At 6p": 42, "the rest": 1}, "shares_of_the_lowest_empty_state_percent": {"Pu 5f": 95, "At 6p": 3, "the rest": 2}, "other_spins_edge_below_the_valence_band_top_eV": 0.62, "other_spins_edge_above_the_conduction_band_bottom_eV": 1.63, "top_and_bottom_have_opposite_spins": false}, "ground_state": {"method": "r²SCAN+rVV10", "program": "our DFT code", "energy_above_hull_meV_per_atom": 24, "magnetic_order": "ferromagnetic", "kind_of_order_is_decided_in_this_method": false}, "notes_on_the_results": {"notes": ["The remaining notes are on the crystal's structure and ground state.", "The ground state's moments on plutonium are the spins alone, without the orbital moments that spin–orbit coupling brings. The real moments on plutonium, and their order, may be quite different, or they may vanish.", "The magnetic order is undecided, since an order that lay near or below parallel spins in rougher runs has no final run on this structure.", "A distortion to a lower symmetry strains the crystal by up to 1.1% and shifts atoms by up to 0.01 Å, which is averaged out in the structure that is given."]}, "run_times": {"this_property": ["Our DFT code, r²SCAN+rVV10 single point with density of states, 2 runs (20 atoms, 8×8×8 k-mesh for the density of states, spin-polarised): 26 min (4×4×4 k-mesh) and 27 min (6×6×6 k-mesh) on 16 vCPUs (Intel Xeon)."]}}